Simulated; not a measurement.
{"series": "Pairs of W on a site of In with a defect between the sites in crystalline InGaZnO4 with Ga and Zn ordered, at the charge +1", "what_changes": "the partner", "about": "These values are gathered from the members' own records, and the series may have further members that aren't given here. A pair of members is compared in the methods that have both. The methods disagree on it if two put it in opposite orders, each by more than any stated margin, and it's otherwise too close to tell if one is within that margin. Signs are counted likewise. A percentage is null where the mean size is within the margin. Agreement between methods doesn't show that they're right.", "quantities": [{"quantity": "the relaxation volume with the Fermi level tied to the conduction band's edge, in Å³", "methods_and_checks": ["Plane-wave PAW DFT, from supercells' stresses, with each method on its own lattice. Against measurements, and as a share of their mean size, HSE06 missed the volumes of 12 dopants in Si, Ge, GaAs and diamond by 20% on average, the pressure shifts of 16 levels in Si, Ge, GaAs and InP by 19%, and the traceless dipoles of 6 defects in Si and diamond by 26%, with every clear sign right. Most of those levels' shifts are largely the band's own. No other host was checked, and so no oxide or nitride."], "members": [{"member": "an interstitial F", "HSE06": 11.7, "DD-r²SCAN": 10.9, "r²SCAN": 10.7}, {"member": "an interstitial O", "HSE06": 13.4, "DD-r²SCAN": 11.9, "r²SCAN": 11.4}], "agreement": {"margin": 0.7, "all methods": {"on_each_member's_sign": {"agree": 2, "disagree": 0}, "on_each_pair's_order": {"agree": 0, "disagree": 0, "too_close_to_tell": 1}}, "DD-r²SCAN against HSE06": {"on_each_member's_sign": {"agree": 2, "disagree": 0}, "on_each_pair's_order": {"agree": 1, "disagree": 0}, "mean_difference": -1.15, "mean_absolute_difference_as_percent_of_the_mean_size": 9.2, "mean_absolute_difference_in_changes_between_members_as_percent_of_their_mean_size": 41.2}, "r²SCAN against HSE06": {"on_each_member's_sign": {"agree": 2, "disagree": 0}, "on_each_pair's_order": {"agree": 0, "disagree": 0, "too_close_to_tell": 1}, "mean_difference": -1.5, "mean_absolute_difference_as_percent_of_the_mean_size": 12.0, "mean_absolute_difference_in_changes_between_members_as_percent_of_their_mean_size": 58.8}}}]}